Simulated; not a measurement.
{"series": "Adsorption of ethyl compounds, EtX, on chlorinated monoclinic HfO₂(-111), with 2.3 terminal Cl and 6.9 bridging Cl per nm²", "what_changes": "the head group X", "about": "These values are gathered from the members' own records, and the series may have further members that aren't given here. A pair of members is compared in the methods that have both. The methods disagree on it if two put it in opposite orders, each by more than any stated margin, and it's otherwise too close to tell if one is within that margin. Signs are counted likewise. A percentage is null where the mean size is within the margin. Agreement between methods doesn't show that they're right.", "quantities": [{"quantity": "adsorption energy, in eV", "methods_and_checks": ["Plane-wave PAW DFT, with one adsorbate in a periodic slab's cell. A learned potential proposed the poses, r²SCAN+rVV10 relaxed the best, and the other functionals took its lowest structure, which they relaxed again on metals and left as it was elsewhere, so another form may be lower in them. Each value is for the lowest structure found in which the adsorbate stays whole, counted from the clean slab and the free adsorbate, and is negative for binding. A member that reacted in every start, or in effect in its lowest structure, is missing. Reactions weren't searched for and no barrier was calculated, so a member with no remark on a lower product may be only metastable too. Members can also differ in their cell, as each one's coverage shows, and unlike surfaces in their slab's thickness and in how fully they're ended."], "members": [{"member": "C2H6", "note": "0.8 per nm²; no bond to the surface; its class is unchecked against measurements", "r²SCAN+rVV10": -0.23, "rev-vdW-DF2": -0.21, "RPBE-D3": -0.25, "HSE06-D3": -0.28, "ωB97M-V": -0.27}, {"member": "EtOH", "note": "0.8 per nm²; O bonded to the surface's Hf at 2.41 Å, hydrogen-bonded; its class is unchecked against measurements", "r²SCAN+rVV10": -0.61, "rev-vdW-DF2": -0.51, "RPBE-D3": -0.35, "HSE06-D3": -0.58, "ωB97M-V": -0.64}, {"member": "EtSH", "note": "0.8 per nm²; hydrogen-bonded; its class is unchecked against measurements", "r²SCAN+rVV10": -0.42, "rev-vdW-DF2": -0.38, "RPBE-D3": -0.4, "HSE06-D3": -0.52, "ωB97M-V": -0.46}], "agreement": {"margin": 0.05, "all methods": {"on_each_member's_sign": {"agree": 3, "disagree": 0}, "on_each_pair's_order": {"agree": 2, "disagree": 0, "too_close_to_tell": 1}}, "rev-vdW-DF2 against r²SCAN+rVV10": {"on_each_member's_sign": {"agree": 3, "disagree": 0}, "on_each_pair's_order": {"agree": 3, "disagree": 0}, "mean_difference": 0.0533, "mean_absolute_difference_as_percent_of_the_mean_size": 12.7, "mean_absolute_difference_in_changes_between_members_as_percent_of_their_mean_size": 21.1}, "RPBE-D3 against r²SCAN+rVV10": {"on_each_member's_sign": {"agree": 3, "disagree": 0}, "on_each_pair's_order": {"agree": 2, "disagree": 0, "too_close_to_tell": 1}, "mean_difference": 0.0867, "mean_absolute_difference_as_percent_of_the_mean_size": 23.8, "mean_absolute_difference_in_changes_between_members_as_percent_of_their_mean_size": 73.7}, "HSE06-D3 against r²SCAN+rVV10": {"on_each_member's_sign": {"agree": 3, "disagree": 0}, "on_each_pair's_order": {"agree": 3, "disagree": 0}, "mean_difference": -0.04, "mean_absolute_difference_as_percent_of_the_mean_size": 14.3, "mean_absolute_difference_in_changes_between_members_as_percent_of_their_mean_size": 34.2}, "ωB97M-V against r²SCAN+rVV10": {"on_each_member's_sign": {"agree": 3, "disagree": 0}, "on_each_pair's_order": {"agree": 3, "disagree": 0}, "mean_difference": -0.0367, "mean_absolute_difference_as_percent_of_the_mean_size": 8.7, "mean_absolute_difference_in_changes_between_members_as_percent_of_their_mean_size": 2.6}}}]}